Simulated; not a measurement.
{"material": "amorphous La₄₅Si₃₅Sc₂₀ oxide", "family": "silicate, aluminate and oxynitride glasses", "design": {"Al": 0, "Mg": 0, "Sr": 0, "La": 45, "Y": 0, "Sc": 20, "Ta": 0, "Ti": 0, "nitrogen": 0}, "nominal_atomic_percent": {"La": 16.82, "Si": 13.08, "Sc": 7.48, "O": 62.62}, "method": "One small cell of this glass, which a learned potential quenched from the melt. r²SCAN in the DFT code relaxed the atoms without spin, in a cell whose volume the potential had set, and HSE06 was run on the result. A gap lies between a cell's highest filled and lowest empty levels at Γ, so tail and defect states count. The formation energy is from the elements' crystals and O₂ and N₂ molecules, with no correction. The quench is many orders of magnitude faster than any real melt's, and the glass has no hydrogen or pores, so a deposited film may be denser or lighter. This composition may crystallise or unmix when it is really melted.", "check_against_measurements": "None of these values has been checked against measurements.", "atoms_in_the_cell": {"La": 14, "O": 50, "Sc": 6, "Si": 10}, "shows_crystalline_order": false, "formation_energy_ev_per_atom": -3.479, "r2scan_gap_ev": 4.395, "hse06_gap_ev": 5.543, "relaxation": {"converged": true, "steps": 6, "energy_change_ev": -0.117, "largest_force_left_ev_per_angstrom": 0.06}, "structure_from_the_learned_potential": {"cubic_cell_side_angstrom": 10.487, "positions_angstrom": {"La": [[1.664, 8.92, 0.866], [9.885, 5.325, 5.52], [4.602, 8.914, 8.466], [2.282, 5.653, 3.054], [6.012, 10.369, 1.465], [5.147, 3.956, 0.979], [6.01, 0.406, 5.235], [7.307, 6.043, 8.664], [9.822, 2.317, 0.817], [8.677, 6.19, 2.044], [9.249, 9.032, 4.783], [2.524, 1.791, 9.717], [3.564, 5.182, 7.476], [6.157, 6.794, 4.869]], "O": [[7.86, 1.231, 10.368], [5.04, 1.694, 10.459], [0.811, 8.506, 5.957], [1.669, 0.763, 6.96], [6.405, 7.568, 2.55], [0.334, 2.052, 3.217], [6.411, 4.558, 3.476], [7.88, 3.62, 1.602], [7.003, 8.959, 5.505], [1.822, 6.095, 5.58], [8.026, 2.235, 7.496], [6.018, 2.747, 5.895], [7.986, 8.804, 0.514], [8.446, 6.788, 4.455], [10.481, 5.338, 3.232], [3.444, 8.297, 5.183], [9.721, 10.133, 7.818], [4.357, 5.165, 5.27], [0.323, 8.07, 9.398], [4.899, 8.368, 0.446], [3.397, 4.582, 9.888], [9.368, 0.843, 5.247], [6.392, 6.056, 0.369], [2.05, 10.274, 3.922], [0.191, 1.948, 9.174], [9.525, 6.537, 7.66], [1.746, 6.312, 0.819], [5.418, 6.815, 7.669], [0.067, 3.021, 5.763], [8.147, 10.277, 2.707], [4.374, 6.014, 1.87], [7.617, 4.826, 6.508], [4.653, 9.933, 3.443], [2.372, 0.808, 1.309], [2.617, 7.688, 7.551], [9.318, 5.937, 10.174], [6.63, 10.129, 8.692], [2.757, 8.057, 2.751], [1.15, 5.472, 8.926], [2.522, 9.865, 9.301], [6.212, 2.038, 3.117], [3.43, 1.921, 5.032], [10.033, 10.328, 0.671], [3.2, 2.799, 7.528], [8.557, 3.092, 4.118], [4.324, 0.413, 6.984], [3.505, 3.432, 2.766], [9.931, 8.331, 2.365], [1.291, 3.683, 0.556], [6.203, 3.759, 8.418]], "Sc": [[1.103, 9.344, 7.904], [2.337, 1.615, 3.106], [8.567, 10.03, 9.433], [6.477, 1.636, 9.047], [10.111, 1.596, 7.311], [4.762, 3.481, 4.392]], "Si": [[2.161, 7.62, 5.99], [7.316, 3.258, 3.086], [9.878, 2.188, 4.522], [7.009, 3.412, 6.986], [3.11, 1.466, 6.583], [10.354, 6.539, 9.062], [5.464, 7.078, 1.31], [1.879, 5.023, 10.364], [9.021, 9.451, 1.617], [3.221, 9.2, 3.788]]}}, "structure_relaxed_by_dft": {"cubic_cell_side_angstrom": 10.487, "positions_angstrom": {"La": [[1.666, 8.953, 0.896], [9.893, 5.352, 5.561], [4.615, 8.907, 8.458], [2.298, 5.628, 3.044], [6.026, 10.316, 1.458], [5.152, 3.937, 0.972], [6.042, 0.435, 5.216], [7.323, 5.997, 8.68], [9.866, 2.293, 0.827], [8.704, 6.184, 2.072], [9.249, 9.042, 4.83], [2.536, 1.837, 9.675], [3.579, 5.182, 7.436], [6.154, 6.793, 4.878]], "O": [[7.887, 1.207, 10.336], [5.046, 1.637, 10.446], [0.814, 8.519, 5.974], [1.692, 0.78, 6.978], [6.368, 7.584, 2.549], [0.318, 2.068, 3.229], [6.397, 4.535, 3.47], [7.899, 3.584, 1.607], [6.992, 8.968, 5.534], [1.832, 6.124, 5.571], [8.005, 2.198, 7.492], [5.991, 2.767, 5.919], [7.977, 8.815, 0.539], [8.43, 6.79, 4.473], [10.486, 5.35, 3.279], [3.44, 8.335, 5.201], [9.734, 10.131, 7.791], [4.32, 5.152, 5.211], [0.325, 8.11, 9.408], [4.912, 8.329, 0.423], [3.369, 4.553, 9.861], [9.325, 0.859, 5.236], [6.415, 6.03, 0.387], [2.005, 10.229, 3.828], [0.186, 1.976, 9.15], [9.501, 6.58, 7.691], [1.776, 6.359, 0.798], [5.419, 6.803, 7.621], [0.051, 3.026, 5.775], [8.136, 10.27, 2.724], [4.379, 5.967, 1.847], [7.646, 4.802, 6.542], [4.628, 9.962, 3.454], [2.252, 0.877, 1.271], [2.641, 7.71, 7.555], [9.323, 5.998, 10.199], [6.673, 10.081, 8.711], [2.818, 8.021, 2.744], [1.14, 5.519, 8.908], [2.537, 9.878, 9.323], [6.23, 2.018, 3.107], [3.421, 1.877, 4.997], [10.028, 10.318, 0.707], [3.221, 2.831, 7.466], [8.545, 3.107, 4.129], [4.352, 0.437, 6.997], [3.514, 3.398, 2.741], [9.914, 8.328, 2.402], [1.244, 3.748, 0.556], [6.208, 3.734, 8.442]], "Sc": [[1.129, 9.37, 7.917], [2.307, 1.594, 3.098], [8.594, 10.0, 9.437], [6.484, 1.586, 9.046], [10.096, 1.582, 7.305], [4.746, 3.463, 4.383]], "Si": [[2.163, 7.64, 6.004], [7.316, 3.248, 3.083], [9.861, 2.206, 4.536], [7.004, 3.397, 7.004], [3.128, 1.472, 6.562], [10.346, 6.586, 9.08], [5.463, 7.045, 1.307], [1.871, 5.06, 10.343], [9.016, 9.441, 1.645], [3.22, 9.186, 3.78]]}}, "run_times": ["a learned potential's quench at 7 K/ps in LAMMPS, 4 melts to a run, 4 runs (396 to 404 atoms): 3,531 to 3,586 s each on 4 vCPUs (AMD EPYC).", "a learned potential's quench of 6 small cells in LAMMPS (83 atoms): 245 s on 4 vCPUs (AMD EPYC).", "r²SCAN relaxation, 6 runs (80 to 83 atoms): 42 to 220 s each on 16 vCPUs (AMD EPYC, Intel Xeon).", "r²SCAN single point, 6 runs (80 to 83 atoms): 8 to 19 s each on 16 vCPUs (AMD EPYC, Intel Xeon).", "HSE06 single point, 6 runs (80 to 83 atoms): 63 to 253 s each on 16 vCPUs (AMD EPYC, Intel Xeon)."]}